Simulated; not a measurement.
{"film": "amorphous In–Zn oxide (In:Zn = 1:3)", "defect": "an added O₂ molecule", "series": "O₂ molecules in amorphous In–Zn oxide (In:Zn = 1:3), from site to site", "method": "Plane-wave PAW DFT in our DFT code, at the one k-point (¼, ¼, ¼) and at the film's own fixed lattice. r²SCAN found the structures, with the middle of a smooth cutoff at 330 eV in the searches and then at 540 eV. HSE06, DD-PBE0 and HISS are single points at those structures, at 510 eV. DD-PBE0 has 1/ε∞ = 0.252 of exact exchange, by the film's calculated ε∞, and HISS is a double range-separated hybrid. An even number of electrons was relaxed without spin, and then tested for a lower magnetic state in r²SCAN, but not in the hybrids. \"HSE06, relaxed\" is no single point, but has each structure converged again in HSE06. At each charge DFT relaxed starting structures about the site. Where a first round of those gave a form of the wanted sort, with an even number of electrons, a learned potential proposed more. The lowest form of that sort was taken, which needn't be the lowest in the cell. Where hops were searched, it then settled, step by step, into any lower minimum that it reaches with its charge kept, either over less than 0.2 eV or, if that minimum is no hop away, by a way no higher than its lowest hop. The film wasn't annealed about it. The two added O stay bonded: as a molecule at 0, a superoxide at −1 and a peroxide at −2. Unlike other even forms, the molecule was relaxed with spin, as a triplet, and has to keep at least 1.4 of its spin of 2 on its own atoms. Two separate added O may lie lower, and so may the charge −4, as two oxide ions. The first starts lay within about 3.5 Å of the chosen O, and were followed wherever they relaxed to. No dispersion correction was added, which would lower a molecule's energy in the film. Its turning and rattling are treated as harmonic vibrations, which is crude in a wide void. A hop moves the defect by over 1.5 Å, or changes which anions are bonded to each other. It keeps its charge all the way, and in r²SCAN has a barrier back of at least 0.15 eV. Ways on which the charge leaves for a band weren't aimed at, and don't count. A hop may only cross the void that it's in, and leaving that can take several times as much, so the lowest doesn't show how mobile it is. It starts beside its cell's widest void, so the barriers to leaving that are probably higher than those between narrower places. Only the triplet's moves to other voids were aimed at, and at most sites only to those in which the molecule has at least 1.6 of its spin. That shuts out narrow voids, and any where it shares its spin with the film's O. A way counts if it keeps 1.4 at every minimum, though it may have less at a saddle. Splitting, or bonding to the film's O as a singlet, may be easier. A hop's barrier is r²SCAN's highest saddle over the start, with no zero-point energy or correction for images. Where it has several, those within 0.1 eV of that one were tested too, and some lower ones, as where its prefactor is large. Its rate adds the waiting time over any of them that lengthens the wait by a quarter or more in some method. An untested one may still be the slowest. A rate is along that one way, and counts no time in any minimum but the start. A hop's end may fall further. A single hop may be undone, so these aren't the activation energies of diffusion. Climbing-image nudged elastic bands (NEBs) ran towards the likeliest neighbouring minima. A saddle was sought at each hump, and any that converged was relaxed down both sides, until saddles, or NEBs with no hump, joined the two ends, or a few rounds had run. The lowest hops found are given, with each sort of end in turn. Rates are from harmonic transition-state theory with quantum modes and no thermal expansion, times Skodje and Truhlar's tunnelling factor for a parabolic barrier. A prefactor is one saddle's rate divided by exp(−barrier/kT), so it includes the zero-point energy, which the barrier leaves out. Every method's rate has r²SCAN's prefactor, in which any other mode within 15 cm⁻¹ of zero counts as 15. The modes are the whole cell's, at the lower cutoff. Structures and charges are r²SCAN's. A way that was still unjoined after a few rounds of NEBs was dropped, unless those put it under every joined hop, in which case more were run. In, Ga and Zn count as bonded to O, F or N within 2.65, 2.35 and 2.5 Å, and to Cl within 0.35 more. Two anions are bonded within 2.1 Å, or 2.3 with Cl. A metal's count of O leaves out an added O₂. Its bond to O is broken or made if it passes that length by 0.15 Å on both sides.", "film's_making": "The film is modelled by 7 cubic, periodic and stoichiometric cells of 153 atoms, with no surface and no hydrogen of their own. A learned potential cooled each from a melt, at 30 K/ps from 1,900 to 700 K, at no pressure. Most compositions were cooled more slowly, but those like this one then tend to crystallise. 3 more of this film's cells were dropped for beginning to crystallise. r²SCAN relaxed the cells to zero pressure, though a cube keeps a shear stress of about 1 GPa, and aged them: it put a vacancy (neutral, and +2) or a proton at each O, or a hydride beside each metal atom, relaxed, undid that and relaxed again, and kept any form that was over 0.04 eV lower with no O–O or metal–metal bond. A wider search can still find lower ones. A sputtered or ALD film isn't made so, and its structure may differ.", "known_errors": "At 14 sites of seven such defects in two compositions, r²SCAN's search was repeated with about twice the starts and paths. Two, of F and Cl in an O's place, found lower starts and hadn't ended. Of the others' 14 lowest barriers, eight stayed within 0.05 eV, and six fell, by 3 to 23%, so a lower hop is often missed. Converged again in cells four times as large, in r²SCAN at the lower cutoff, 13 barriers moved by 0.06 eV (root mean square; 4% of their mean), and one of them by about 20%. Another, which moves 26 atoms, didn't converge there. At the same structures, 94 r²SCAN barriers, none of them O₂'s, differed in VASP by 0.05 eV (root mean square; 4% of their mean), and the oxide ion's by 9%. Against the RPA at the same structures, 131 barriers of F, Cl, N₂ and the oxide ion differed by 8% in r²SCAN, 4% in HSE06, 5% in DD-PBE0 and 14% in HISS (root mean squares, over their mean of 1.3 eV). These defects' prefactors weren't tested, and nor was the harmonic approximation.", "lab_check": "We know of no measured barrier or rate that is surely this defect's, so these values are unchecked.", "cell": {"atoms": "In18 Zn54 O81", "side_Å": 12.42, "film's_density_g/cm³": 6.03}, "site": "cell 7, site 84, an O that was chosen beside its cell's widest void", "charges": [{"charge": "0", "start": {"it_is": "a triplet O₂ molecule", "bonds": ["O–O at 1.215 Å"], "its_anions": [{"atom": "O", "its_metals_(and_how_many_O_each_has)": "none", "Bader_charge_e": -0.09, "spin": 0.87}, {"atom": "O", "its_metals_(and_how_many_O_each_has)": "Zn at 2.47 Å (4 O)", "Bader_charge_e": -0.09, "spin": 0.88}]}, "other_charges'_lowest_forms,_with_electrons_at_the_conduction_edge": {"−1": {"away_Å": 0.1, "over_this_start,_with_that_move_but_no_barrier_eV": {"r²SCAN": -0.18, "HSE06": -0.5, "DD-PBE0": -0.81, "HISS": -0.99, "HSE06, relaxed": -0.51}}, "−2": {"away_Å": 4.6, "over_this_start,_with_that_move_but_no_barrier_eV": {"r²SCAN": -0.14, "HSE06": -0.69, "DD-PBE0": -1.31, "HISS": -1.67, "HSE06, relaxed": -0.74}}}, "search": "12 relaxations at neighbouring places, 3 NEBs and 2 saddles, some of which may be the same", "hops": "None with a converged saddle, and its charge and spin kept all the way, was found within about 3.5 eV, which doesn't show that there is none.", "notes": ["r²SCAN's search found a way at about 1.14 eV on which its charge or spin doesn't stay in place, and which isn't counted.", "In r²SCAN, HSE06, DD-PBE0, HISS and relaxed HSE06, another charge's lowest form lies under this one, so it may sooner change its charge in a film that has free electrons. Doing so in place may take more."]}], "note_on_the_runs": "A run of rough relaxations has up to four, with the time of all and the steps of the longest.", "run_times": ["rough r²SCAN relaxations of a search, in our DFT code, 3 runs (155 atoms): 592 to 1,089 s each on 8 vCPUs (AMD EPYC, Intel Xeon).", "rough r²SCAN bands, with their saddles and descents, in our DFT code, 3 runs (155 atoms): 573 to 2,030 s each on 8 vCPUs (AMD EPYC, Intel Xeon)."]}